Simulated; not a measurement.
{"material": "P-42m AgIn₅Se₈(001) on F-43m ZnTe(100)", "family": "junctions of semiconductors and insulators", "design": {"substrate": "ZnTe", "film": "AgIn5Se8", "fit": 1}, "method": "One abrupt interface between two stoichiometric slabs in vacuum, at 0 K, with the film strained to the substrate. Indices are on the axes of each space group's standard setting. Each crystal was relaxed beforehand in r²SCAN+rVV10 in VASP. The learned potential PET-MAD ranked its faces and endings, and with D3 chose the arrangement, and but for magnetic metals and some other magnets set the film's thinning and inner displacements and each slab's far face, which DFT holds as they are. r²SCAN+rVV10 in our DFT code (PAW, 480 eV, dipole correction) relaxed up to 6 Å on each side of the interface, and the same atoms of each slab alone, for up to three pairs of endings. The values are those of the pair with the highest work of separation less the cost of its two cuts, which is the potential's less what the bare slabs gain in DFT. Band edges are those of the unstrained bulk crystals in HSE06, plus any spin–orbit shift from r²SCAN in VASP, lined up by the atoms' potentials in each slab's middle, and followed to the interface along any field there.", "check_against_measurements": {"summary": "The valence offsets were compared with published measurements on 103 pairs, whatever face was measured, and the conduction offsets on 40, many of them derived from measured gaps. They were 0.91 and 0.93 eV off (root mean square). Half of the valence offsets were within 0.38 eV, but 19 missed by over 1 eV, and the worst by 3.9 eV. Sorted afterwards, those with a face that is said to be made neutral by a partly filled plane, or with a warning of a field, did no better than predicting no change, and those with a gap of over 6 eV were about 1.2 eV off. The work and the dipole are unchecked. About a fifth of the library was added after this comparison: most of its magnets, ordered alloys and semimetals, every crystal of over 24 atoms, and those with Pr, Nd or a noble gas.", "properties": {"valence offset": {"bar": "missed, with a mean error in a change of 0.92 eV, against a bar of 0.35 and 1.76 for predicting no change", "least_change_taken_as_resolved": "0.95 eV"}, "conduction offset": {"bar": "missed, with a mean error in a change of 0.70 eV, against a bar of 0.35 and 1.42 for predicting no change", "least_change_taken_as_resolved": "0.95 eV"}}}, "known_limit": "Our DFT code often warns that a k-mesh, which is shifted off Γ, lacks the crystal's symmetry. For 107 bulk crystals with that warning, the HSE06 gaps were within 0.1 eV of VASP's. Its effect on the slabs is untested.", "warnings": ["Nothing tests how far the two crystals would react in time, or whether this interface could be grown. Other faces, endings or oxygen contents can give very different values."], "caution": "Some of these results are doubtful; see the notes after them.", "substrate": {"formula": "ZnTe", "space_group": "F-43m", "lattice_lengths_A": [6.085, 6.085, 6.085], "face": "(100)", "cells_in_the_ending": 2, "outer_planes_before_relaxing": "Zn, Te₂ at 1.5 Å", "on_the_relaxed_bare_face": "each element's outermost atom lies at a depth of 0.0 Å for Zn and 0.0 Å for Te", "hse06_gap_eV": 2.03, "r2scan_rvv10_gap_without_spin_orbit_coupling_eV": 1.83, "spin_orbit_coupling_included": true, "bare_ionisation_energy_eV": 5.19, "bare_electron_affinity_eV": 3.15}, "film": {"formula": "AgIn5Se8", "space_group": "P-42m", "lattice_lengths_A": [5.809, 5.809, 11.733], "face": "(001)", "cells_in_the_ending": 2, "outer_planes_before_relaxing": "Ag, Se₄ at 1.4 Å, In₄ at 2.9 Å", "on_the_relaxed_bare_face": "each element's outermost atom lies at a depth of 0.0 Å for Ag, 0.1 Å for Se and 1.5 Å for In", "note": "The lattice lengths are the unstrained crystal's, and the bare levels the strained film's.", "hse06_gap_eV": 1.18, "r2scan_rvv10_gap_without_spin_orbit_coupling_eV": 0.64, "spin_orbit_coupling_included": true, "bare_ionisation_energy_eV": 6.07, "bare_electron_affinity_eV": 4.89}, "fit": "2 cells of AgIn₅Se₈(001) on 4 of ZnTe(100), with [100] along [001], in 74.1 Å² and 104 atoms; the film is strained by +4.8% and +4.8% in the plane and −6.2% along its normal", "values": {"valence_offset_eV": -1.42, "conduction_offset_eV": -2.27, "work_of_separation_J_per_m2": 0.7, "shortest_distance_across_A": 2.56, "interface_dipole_eV": -0.54, "alignment": "a broken gap (type III), with the lower conduction edge in AgIn₅Se₈ and the higher valence edge in ZnTe"}, "standard_errors": {"valence_offset_eV": 0.2, "conduction_offset_eV": 0.2, "interface_dipole_eV": 0.2}, "definitions": {"valence_offset_eV": "The film's valence edge less the substrate's.", "conduction_offset_eV": "The film's conduction edge less the substrate's.", "work_of_separation_J_per_m2": "The energy to part the interface into two relaxed slabs, with the film still strained.", "shortest_distance_across_A": "The shortest distance between an atom of the substrate and one of the film.", "interface_dipole_eV": "How far joining raises the film's levels against the substrate's, from where a common vacuum level puts them.", "standard_errors": "Rough allowances for tied endings, a field in a slab, charge in r²SCAN's bands or a semimetal's gap on the k-mesh. They aren't statistical, and leave out the method's own error."}, "search": ["the learned potential PET-MAD, with D3's dispersion, relaxed 32 placings of 2 pairs of endings, and has a work of separation of 0.76 J/m² for this one", "ZnTe(100) is made neutral by a partly filled outer plane, and ends, before relaxing and in 2 cells of its face, in Zn, Te₂ at 1.5 Å", "AgIn₅Se₈(001) is made neutral by a partly filled outer plane, and ends, before relaxing and in 2 cells of its face, in Ag, Se₄ at 1.4 Å, In₄ at 2.9 Å"], "other_endings": ["in the same DFT with ZnTe ending in Te, Zn₂ at 1.5 Å, which ranks 0.73 J/m² behind: valence offset +0.46 eV, conduction offset −0.40 eV, dipole +0.35 eV and work of separation 0.21 J/m², with a bare ionisation energy of 6.17 eV for ZnTe and Ag–Te nearest across (its joined cell's furthest atom, of Ag, moved 0.89 Å)"], "bonding": "shortest distance across 2.56 Å (Se–Zn, the film's atom first); contacts within 1.17 times their covalent radii and 0.7 Å of both atoms' shortest: Se–Zn 5.4 per nm² at 2.56–2.63 Å, Ag–Te 2.7 per nm² at 2.70 Å", "structure": {"cell_A": [[4.303, 4.303, 0.0], [-8.606, 8.606, 0.0], [0.0, 0.0, 51.2]], "symbols": "Zn Te Te Zn Zn Te Te Zn Zn Te Te Zn Zn Te Te Zn Zn Te Te Zn Zn Te Te Zn Zn Te Te Zn Zn Te Te Zn Zn Te Te Zn Zn Te Te Zn Zn Te Te Zn Zn Te Te Zn Ag Se Se Se Se In In In In Se Se Se Se In In Se Se Se Se In In In In Se Se Se Se Ag Ag Se Se Se Se In In In In Se Se Se Se In In Se Se Se Se In In In In Se Se Se Se Ag", "substrate_atoms": 48, "positions_from_the_learned_potential_A": [[-4.31, 4.31, 6.7], [0.0, 6.18, 6.74], [0.0, 2.44, 6.75], [-2.15, 6.45, 8.34], [-2.15, 2.15, 8.34], [-2.16, 4.3, 9.87], [2.17, 4.3, 9.87], [-4.3, 4.3, 11.4], [0.0, 4.3, 11.4], [0.0, 6.45, 12.92], [0.0, 2.15, 12.92], [-2.15, 6.45, 14.44], [-2.15, 2.15, 14.44], [-2.15, 4.3, 15.96], [2.15, 4.3, 15.96], [-4.3, 4.3, 17.48], [0.0, 4.3, 17.48], [0.02, 6.46, 18.99], [0.01, 2.15, 18.98], [-2.16, 6.45, 20.47], [2.16, 6.35, 20.52], [-2.1, 4.28, 21.94], [2.36, 4.28, 22.11], [0.09, 4.19, 23.27], [-0.0, 0.01, 6.7], [-4.3, 10.48, 6.74], [-4.3, 6.74, 6.75], [-6.45, 10.76, 8.34], [-6.45, 6.46, 8.34], [-6.47, 8.61, 9.87], [-2.14, 8.61, 9.87], [-8.61, 8.61, 11.4], [-4.3, 8.61, 11.4], [-4.3, 10.76, 12.92], [-4.3, 6.45, 12.92], [2.15, 2.15, 14.44], [-6.45, 6.45, 14.44], [-6.45, 8.61, 15.96], [-2.15, 8.61, 15.96], [-8.61, 8.61, 17.48], [-4.3, 8.61, 17.48], [-4.33, 10.76, 18.99], [-4.33, 6.45, 18.99], [2.15, 2.15, 20.57], [-6.48, 6.55, 20.52], [-6.67, 8.62, 22.11], [-2.22, 8.62, 21.94], [-4.41, 8.72, 23.27], [-4.31, 12.89, 44.5], [-6.16, 8.58, 44.33], [-2.15, 8.58, 44.4], [-2.17, 4.31, 44.39], [1.85, 4.31, 44.33], [-6.46, 10.75, 42.87], [-2.1, 10.63, 42.91], [-2.17, 6.45, 42.97], [-2.22, 2.25, 42.91], [-4.28, 10.9, 41.31], [-4.28, 6.31, 41.29], [-0.04, 6.58, 41.3], [-0.03, 2.0, 41.31], [-4.31, 8.6, 40.06], [-0.01, 4.3, 40.06], [-6.62, 8.59, 38.85], [-2.0, 8.6, 38.84], [-2.31, 4.29, 38.85], [2.3, 4.3, 38.84], [-2.16, 10.75, 37.24], [-6.46, 10.75, 37.25], [2.15, 6.45, 37.24], [-2.16, 6.45, 37.25], [-4.31, 10.56, 35.81], [-4.31, 6.65, 35.81], [-0.01, 6.25, 35.81], [-0.0, 2.34, 35.81], [-4.3, 12.9, 34.57], [-0.0, 8.6, 34.57], [-6.26, 8.6, 33.3], [-2.34, 8.6, 33.3], [-1.96, 4.3, 33.3], [1.96, 4.29, 33.3], [-6.46, 10.75, 31.86], [-2.16, 10.75, 31.87], [-2.16, 6.45, 31.86], [2.15, 6.45, 31.87], [-4.3, 10.92, 30.26], [-4.31, 6.28, 30.26], [0.0, 6.61, 30.26], [-0.01, 1.98, 30.26], [-4.31, 8.6, 29.06], [-0.01, 4.3, 29.06], [-6.6, 8.62, 27.76], [-2.01, 8.62, 27.77], [-2.31, 4.28, 27.77], [2.29, 4.27, 27.76], [-2.22, 10.76, 26.2], [2.15, 2.15, 26.16], [-2.09, 2.13, 26.2], [-2.16, 6.45, 26.24], [-4.32, 10.84, 24.68], [-4.32, 6.61, 24.8], [0.01, 6.29, 24.8], [0.01, 2.07, 24.68], [-0.01, 8.6, 23.52]], "relaxed_positions_A": [[-4.31, 4.31, 6.7], [0.0, 6.18, 6.74], [0.0, 2.44, 6.75], [-2.15, 6.45, 8.34], [-2.15, 2.15, 8.34], [-2.16, 4.3, 9.87], [2.17, 4.3, 9.87], [-4.3, 4.3, 11.4], [0.0, 4.3, 11.4], [0.0, 6.45, 12.92], [0.0, 2.15, 12.92], [-2.15, 6.45, 14.44], [-2.15, 2.15, 14.44], [-2.15, 4.3, 15.96], [2.15, 4.3, 15.96], [-4.3, 4.3, 17.48], [0.0, 4.3, 17.48], [0.02, 6.46, 19.0], [0.02, 2.15, 19.0], [-2.15, 6.45, 20.46], [2.17, 6.34, 20.53], [-2.1, 4.28, 21.95], [2.37, 4.28, 22.13], [0.1, 4.17, 23.25], [-0.0, 0.01, 6.7], [-4.3, 10.48, 6.74], [-4.3, 6.74, 6.75], [-6.45, 10.76, 8.34], [-6.45, 6.46, 8.34], [-6.47, 8.61, 9.87], [-2.14, 8.61, 9.87], [-8.61, 8.61, 11.4], [-4.3, 8.61, 11.4], [-4.3, 10.76, 12.92], [-4.3, 6.45, 12.92], [2.15, 2.15, 14.44], [-6.45, 6.45, 14.44], [-6.45, 8.61, 15.96], [-2.15, 8.61, 15.96], [-8.61, 8.61, 17.48], [-4.3, 8.61, 17.48], [-4.33, 10.76, 19.0], [-4.33, 6.45, 19.0], [2.15, 2.15, 20.59], [-6.48, 6.56, 20.53], [-6.68, 8.62, 22.13], [-2.21, 8.62, 21.95], [-4.41, 8.73, 23.25], [-4.31, 12.9, 44.45], [-6.16, 8.58, 44.28], [-2.15, 8.58, 44.35], [-2.16, 4.31, 44.34], [1.85, 4.31, 44.28], [-6.46, 10.75, 42.82], [-2.1, 10.63, 42.86], [-2.17, 6.45, 42.92], [-2.22, 2.26, 42.86], [-4.28, 10.9, 41.26], [-4.28, 6.31, 41.24], [-0.04, 6.59, 41.25], [-0.03, 2.0, 41.27], [-4.31, 8.6, 40.01], [-0.01, 4.3, 40.01], [-6.62, 8.6, 38.8], [-2.0, 8.6, 38.8], [-2.31, 4.29, 38.8], [2.3, 4.3, 38.8], [-2.16, 10.75, 37.19], [-6.46, 10.75, 37.2], [2.15, 6.45, 37.19], [-2.16, 6.45, 37.2], [-4.31, 10.56, 35.76], [-4.31, 6.65, 35.76], [-0.01, 6.26, 35.76], [-0.0, 2.35, 35.76], [-4.3, 12.9, 34.52], [0.0, 8.6, 34.52], [-6.26, 8.6, 33.25], [-2.34, 8.6, 33.25], [-1.96, 4.3, 33.25], [1.96, 4.3, 33.25], [-6.46, 10.75, 31.82], [-2.16, 10.75, 31.82], [-2.16, 6.45, 31.82], [2.15, 6.45, 31.82], [-4.3, 10.92, 30.22], [-4.31, 6.28, 30.22], [0.0, 6.62, 30.22], [-0.01, 1.98, 30.22], [-4.31, 8.6, 29.01], [-0.01, 4.3, 29.01], [-6.6, 8.63, 27.76], [-1.99, 8.63, 27.78], [-2.32, 4.27, 27.78], [2.29, 4.27, 27.77], [-2.22, 10.77, 26.19], [2.15, 2.15, 26.13], [-2.09, 2.13, 26.19], [-2.16, 6.45, 26.24], [-4.31, 10.86, 24.68], [-4.31, 6.62, 24.81], [0.0, 6.29, 24.81], [0.0, 2.05, 24.68], [-0.0, 8.6, 23.5]], "largest_force_eV_per_A": 0.022}, "notes_on_the_results": {"warnings": ["ZnTe's bare levels, and so the dipole, are those of its partly filled plane, and may be far from a real surface's. So may the line-up, where the crystals hardly bond.", "AgIn₅Se₈'s bare levels, and so the dipole, are those of its partly filled plane, and may be far from a real surface's. So may the line-up, where the crystals hardly bond.", "In r²SCAN's narrower gaps the two crystals' bands overlap, so charge that passes between them may make the offsets too small.", "Alone, the slab of ZnTe has rearranged, moving an atom of Zn by 1.4 Å. Its bare levels are that slab's, and the work is measured against it."]}, "run_times": ["structure search with the learned potential PET-MAD and D3 (104 atoms): 196 s on 16 vCPUs (AMD EPYC).", "r²SCAN+rVV10 potentials and edges of a bulk crystal in our DFT code, 2 runs (2 to 14 atoms): 4 to 7 s each on 16 vCPUs (AMD EPYC).", "HSE06 band edges of a bulk crystal in our DFT code, 2 runs (2 to 14 atoms): 17 to 26 s each on 16 vCPUs (AMD EPYC, Intel Xeon).", "r²SCAN+rVV10 relaxation of a slab in our DFT code, 5 runs (48 to 104 atoms): 54 to 361 s each on 16 vCPUs (AMD EPYC, Intel Xeon).", "r²SCAN+rVV10 single point of a slab in our DFT code, 5 runs (48 to 104 atoms): 75 to 122 s each on 16 vCPUs (AMD EPYC, Intel Xeon)."]}